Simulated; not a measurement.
{"material": "Pm-3m SrTiO₃(110) on R-3 CaPtF₆(01-12)", "family": "junctions of semiconductors and insulators", "design": {"substrate": "CaPtF6", "film": "SrTiO3", "fit": 1}, "method": "One abrupt interface between two stoichiometric slabs in vacuum, at 0 K, with the film strained to the substrate. Indices are on the axes of each space group's standard setting. Each crystal was relaxed beforehand in r²SCAN+rVV10 in VASP. The learned potential PET-MAD ranked its faces and endings, and with D3 chose the arrangement, and but for magnetic metals and some other magnets set the film's thinning and inner displacements and each slab's far face, which DFT holds as they are. r²SCAN+rVV10 in our DFT code (PAW, 480 eV, dipole correction) relaxed up to 6 Å on each side of the interface, and the same atoms of each slab alone, for up to three pairs of endings. The values are those of the pair with the highest work of separation less the cost of its two cuts, which is the potential's less what the bare slabs gain in DFT. Band edges are those of the unstrained bulk crystals in HSE06, plus any spin–orbit shift from r²SCAN in VASP, lined up by the atoms' potentials in each slab's middle, and followed to the interface along any field there.", "check_against_measurements": {"summary": "The valence offsets were compared with published measurements on 103 pairs, whatever face was measured, and the conduction offsets on 40, many of them derived from measured gaps. They were 0.91 and 0.93 eV off (root mean square). Half of the valence offsets were within 0.38 eV, but 19 missed by over 1 eV, and the worst by 3.9 eV. Sorted afterwards, those with a face that is said to be made neutral by a partly filled plane, or with a warning of a field, did no better than predicting no change, and those with a gap of over 6 eV were about 1.2 eV off. The work and the dipole are unchecked. About a fifth of the library was added after this comparison: most of its magnets, ordered alloys and semimetals, every crystal of over 24 atoms, and those with Pr, Nd or a noble gas.", "properties": {"valence offset": {"bar": "missed, with a mean error in a change of 0.92 eV, against a bar of 0.35 and 1.76 for predicting no change", "least_change_taken_as_resolved": "0.95 eV"}, "conduction offset": {"bar": "missed, with a mean error in a change of 0.70 eV, against a bar of 0.35 and 1.42 for predicting no change", "least_change_taken_as_resolved": "0.95 eV"}}}, "known_limit": "Our DFT code often warns that a k-mesh, which is shifted off Γ, lacks the crystal's symmetry. For 107 bulk crystals with that warning, the HSE06 gaps were within 0.1 eV of VASP's. Its effect on the slabs is untested.", "warnings": ["Nothing tests how far the two crystals would react in time, or whether this interface could be grown. Other faces, endings or oxygen contents can give very different values."], "caution": "Some of these results are doubtful; see the notes after them.", "substrate": {"formula": "CaPtF6", "space_group": "R-3", "lattice_lengths_A": [5.068, 5.068, 14.946], "face": "(01-12)", "cells_in_the_ending": 1, "outer_planes_before_relaxing": "F, F₂ at 1.1 Å, CaPt at 1.7 Å, F₂ at 2.4 Å", "on_the_relaxed_bare_face": "each element's outermost atom lies at a depth of 0.0 Å for F, 1.7 Å for Pt and 1.7 Å for Ca", "hse06_gap_eV": 4.65, "r2scan_rvv10_gap_without_spin_orbit_coupling_eV": 3.16, "spin_orbit_coupling_included": true, "bare_ionisation_energy_eV": 9.03, "bare_electron_affinity_eV": 4.39}, "film": {"formula": "SrTiO3", "space_group": "Pm-3m", "lattice_lengths_A": [3.902, 3.902, 3.902], "face": "(110)", "cells_in_the_ending": 1, "outer_planes_before_relaxing": "O, SrTiO at 1.4 Å, O₂ at 2.8 Å (the cut goes through a plane of O₂, and leaves it partly filled, with O)", "on_the_relaxed_bare_face": "each element's outermost atom lies at a depth of 0.0 Å for O, 1.0 Å for Ti and 1.1 Å for Sr", "note": "The lattice lengths are the unstrained crystal's, and the bare levels the strained film's.", "hse06_gap_eV": 3.34, "r2scan_rvv10_gap_without_spin_orbit_coupling_eV": 2.27, "spin_orbit_coupling_included": true, "bare_ionisation_energy_eV": 7.09, "bare_electron_affinity_eV": 3.75}, "fit": "4 cells of SrTiO₃(110) on 3 of CaPtF₆(01-12), with [1-10] along [01-1-1], in 87.8 Å² and 260 atoms; the film is strained by +4.7% and −2.6% in the plane and −0.4% along its normal", "values": {"valence_offset_eV": 1.66, "conduction_offset_eV": 0.35, "work_of_separation_J_per_m2": 1.06, "shortest_distance_across_A": 2.19, "interface_dipole_eV": -0.29, "alignment": "staggered (type II), with the lower conduction edge in CaPtF₆ and the higher valence edge in SrTiO₃"}, "standard_errors": {}, "definitions": {"valence_offset_eV": "The film's valence edge less the substrate's.", "conduction_offset_eV": "The film's conduction edge less the substrate's.", "work_of_separation_J_per_m2": "The energy to part the interface into two relaxed slabs, with the film still strained.", "shortest_distance_across_A": "The shortest distance between an atom of the substrate and one of the film.", "interface_dipole_eV": "How far joining raises the film's levels against the substrate's, from where a common vacuum level puts them."}, "search": ["the learned potential PET-MAD, with D3's dispersion, relaxed 32 placings, and has a work of separation of 1.30 J/m² for this one", "CaPtF₆ ends, before relaxing and in one cell of its face, in F, F₂ at 1.1 Å, CaPt at 1.7 Å, F₂ at 2.4 Å", "SrTiO₃ ends, before relaxing and in one cell of its face, in O, SrTiO at 1.4 Å, O₂ at 2.8 Å (the cut goes through a plane of O₂, and leaves it partly filled, with O)"], "other_endings": [], "bonding": "shortest distance across 2.19 Å (Ti–F, the film's atom first); contacts within 1.17 times their covalent radii and 0.7 Å of both atoms' shortest: Ti–F 3.4 per nm² at 2.19–2.48 Å, O–Ca 3.4 per nm² at 2.21–2.29 Å, Sr–F 6.8 per nm² at 2.54–2.89 Å", "structure": {"cell_A": [[0.0, 5.777, 0.0], [-15.203, 0.0, 0.0], [0.0, 0.0, 51.2]], "symbols": "F F F Ca Pt F F F F F F Ca Pt F F F F F F Ca Pt F F F F F F Ca Pt F F F F F F Ca Pt F F F F F F Ca Pt F F F F F F Ca Pt F F F F F F Ca Pt F F F F F F Ca Pt F F F F F F Ca Pt F F F F F F Ca Pt F F F F F F Ca Pt F F F F F F Ca Pt F F F F F F Ca Pt F F F F F F Ca Pt F F F O Sr Ti O O O Sr Ti O O O Sr Ti O O O Sr Ti O O O Sr Ti O O O Sr Ti O O O Sr Ti O O O Sr Ti O O O Sr Ti O O O Sr Ti O O O Sr Ti O O O Sr Ti O O O Sr Ti O O O Sr Ti O O O Sr Ti O O O Sr Ti O O O Sr Ti O O O Sr Ti O O O Sr Ti O O O Sr Ti O O O Sr Ti O O O Sr Ti O O O Sr Ti O O O Sr Ti O O O Sr Ti O O O Sr Ti O O O Sr Ti O O O Sr Ti O O", "substrate_atoms": 120, "positions_from_the_learned_potential_A": [[-6.67, 0.22, 6.7], [-9.07, 0.81, 7.77], [-8.25, 3.91, 7.71], [-9.99, 2.68, 8.49], [-7.51, 5.6, 8.36], [-6.79, 1.51, 9.0], [-5.95, 4.61, 8.94], [-8.35, 5.18, 10.1], [-9.25, 2.33, 10.52], [-6.61, 2.97, 11.56], [-5.78, 0.3, 11.6], [-7.6, 4.89, 12.22], [-10.14, 2.0, 12.22], [-9.43, 3.7, 12.84], [-8.57, 1.04, 12.88], [-5.92, 1.67, 13.94], [-6.75, 4.55, 14.29], [-9.17, 5.18, 15.35], [-8.31, 2.52, 15.39], [-10.14, 1.33, 16.01], [-7.6, 4.22, 16.01], [-6.89, 0.15, 16.63], [-6.04, 3.27, 16.67], [-8.46, 3.89, 17.72], [-9.28, 1.0, 18.07], [-6.63, 1.62, 19.13], [-5.78, 4.74, 19.17], [-7.59, 3.56, 19.76], [-10.13, 0.66, 19.78], [-9.34, 2.33, 20.42], [-8.57, 5.48, 20.47], [-5.94, 0.43, 21.52], [-6.56, 3.59, 22.35], [-9.24, 3.77, 22.65], [-8.01, 1.42, 23.27], [-9.91, 0.09, 23.47], [-7.8, 3.26, 23.81], [-7.61, 5.13, 24.18], [-6.32, 2.84, 25.1], [-9.11, 2.94, 25.28], [-1.6, 0.22, 6.7], [-4.0, 0.81, 7.77], [-3.18, 3.91, 7.71], [-4.93, 2.68, 8.49], [-2.44, 5.6, 8.36], [-1.72, 1.51, 9.0], [-0.89, 4.61, 8.94], [-3.29, 5.18, 10.1], [-4.18, 2.33, 10.52], [-1.55, 2.97, 11.56], [-0.71, 0.3, 11.6], [-2.53, 4.89, 12.22], [-5.07, 2.0, 12.22], [-4.36, 3.7, 12.84], [-3.5, 1.04, 12.88], [-0.86, 1.67, 13.94], [-1.68, 4.55, 14.29], [-4.1, 5.18, 15.35], [-3.24, 2.52, 15.39], [-5.07, 1.33, 16.01], [-2.53, 4.22, 16.01], [-1.83, 0.15, 16.63], [-0.97, 3.27, 16.67], [-3.39, 3.89, 17.72], [-4.21, 1.0, 18.07], [-1.56, 1.62, 19.13], [-0.71, 4.74, 19.17], [-2.54, 3.56, 19.72], [-5.07, 0.68, 19.78], [-4.41, 2.4, 20.4], [-3.54, 5.47, 20.5], [-0.75, 0.26, 21.55], [-2.0, 2.74, 21.75], [-3.9, 3.8, 23.35], [-3.48, 1.18, 23.54], [-5.26, 5.57, 23.53], [-2.3, 2.74, 23.63], [-1.23, 4.31, 23.8], [-0.66, 1.77, 24.05], [-2.41, 2.77, 25.6], [-11.74, 0.22, 6.7], [-14.14, 0.81, 7.77], [-13.32, 3.91, 7.71], [-15.06, 2.68, 8.49], [-12.58, 5.6, 8.36], [-11.85, 1.51, 9.0], [-11.02, 4.61, 8.94], [-13.42, 5.18, 10.1], [-14.32, 2.33, 10.52], [-11.68, 2.97, 11.56], [-10.84, 0.3, 11.6], [-12.67, 4.89, 12.22], [-15.2, 2.0, 12.22], [-14.49, 3.7, 12.84], [-13.64, 1.04, 12.88], [-10.99, 1.67, 13.94], [-11.81, 4.55, 14.29], [-14.23, 5.18, 15.35], [-13.38, 2.52, 15.39], [-15.2, 1.33, 16.01], [-12.67, 4.22, 16.01], [-11.96, 0.15, 16.63], [-11.1, 3.27, 16.67], [-13.52, 3.89, 17.72], [-14.35, 1.0, 18.07], [-11.7, 1.62, 19.13], [-10.84, 4.74, 19.17], [-12.69, 3.55, 19.74], [-15.19, 0.66, 19.78], [-14.49, 2.36, 20.4], [-13.61, 5.51, 20.41], [-10.94, 0.31, 21.52], [-11.6, 3.06, 21.75], [-13.93, 3.87, 22.52], [-13.21, 1.26, 22.79], [-14.76, 5.68, 23.48], [-12.52, 2.94, 23.43], [-11.77, 4.65, 23.97], [-11.13, 1.88, 24.3], [-13.49, 2.85, 25.2], [-2.15, 0.26, 44.5], [-0.25, 1.51, 43.39], [-2.15, 4.61, 43.53], [-0.25, 4.04, 43.66], [-2.15, 2.59, 42.1], [-2.15, 5.49, 41.95], [-0.25, 4.29, 40.64], [-2.15, 1.4, 40.66], [-0.25, 1.22, 40.67], [-2.15, 5.61, 39.28], [-2.15, 2.72, 39.28], [-0.25, 1.28, 37.91], [-2.15, 4.17, 37.91], [-0.25, 4.17, 37.91], [-2.15, 2.72, 36.53], [-2.15, 5.61, 36.53], [-0.25, 4.17, 35.16], [-2.15, 1.28, 35.16], [-0.25, 1.28, 35.16], [-2.15, 5.61, 33.78], [-2.15, 2.72, 33.78], [-0.25, 1.28, 32.41], [-2.15, 4.17, 32.41], [-0.25, 4.17, 32.41], [-2.12, 2.71, 31.05], [-2.17, 5.58, 31.13], [-0.23, 4.24, 29.66], [-2.13, 1.34, 29.67], [-0.23, 1.14, 29.74], [-2.18, 5.46, 28.49], [-2.08, 2.52, 28.28], [-0.29, 1.51, 26.76], [-2.16, 4.46, 26.93], [-0.25, 4.04, 26.93], [-2.2, 0.04, 25.89], [-5.95, 0.26, 44.5], [-4.05, 1.51, 43.39], [-5.95, 4.61, 43.53], [-4.05, 4.04, 43.66], [-5.95, 2.59, 42.1], [-5.95, 5.49, 41.95], [-4.05, 4.29, 40.64], [-5.95, 1.4, 40.66], [-4.05, 1.22, 40.67], [-5.95, 5.61, 39.28], [-5.95, 2.72, 39.28], [-4.05, 1.28, 37.91], [-5.95, 4.17, 37.91], [-4.05, 4.17, 37.91], [-5.95, 2.72, 36.53], [-5.95, 5.61, 36.53], [-4.05, 4.17, 35.16], [-5.95, 1.28, 35.16], [-4.05, 1.28, 35.16], [-5.95, 5.61, 33.78], [-5.95, 2.72, 33.78], [-4.05, 1.28, 32.41], [-5.95, 4.17, 32.41], [-4.05, 4.17, 32.41], [-5.99, 2.72, 31.03], [-5.94, 5.57, 31.1], [-4.03, 4.23, 29.71], [-5.96, 1.38, 29.66], [-4.05, 1.28, 29.73], [-5.86, 5.55, 28.42], [-6.01, 2.55, 28.22], [-4.02, 1.43, 26.99], [-5.9, 4.47, 26.96], [-4.07, 3.99, 27.06], [-5.71, 0.02, 25.76], [-9.75, 0.26, 44.5], [-7.85, 1.51, 43.39], [-9.75, 4.61, 43.53], [-7.85, 4.04, 43.66], [-9.75, 2.59, 42.1], [-9.75, 5.49, 41.95], [-7.85, 4.29, 40.64], [-9.75, 1.4, 40.66], [-7.85, 1.22, 40.67], [-9.75, 5.61, 39.28], [-9.75, 2.72, 39.28], [-7.85, 1.28, 37.91], [-9.75, 4.17, 37.91], [-7.85, 4.17, 37.91], [-9.75, 2.72, 36.53], [-9.75, 5.61, 36.53], [-7.85, 4.17, 35.16], [-9.75, 1.28, 35.16], [-7.85, 1.28, 35.16], [-9.75, 5.61, 33.78], [-9.75, 2.72, 33.78], [-7.85, 1.28, 32.41], [-9.75, 4.17, 32.41], [-7.85, 4.17, 32.41], [-9.73, 2.72, 31.0], [-9.76, 5.57, 31.11], [-7.85, 4.28, 29.68], [-9.76, 1.37, 29.62], [-7.86, 1.14, 29.68], [-9.83, 5.48, 28.41], [-9.73, 2.51, 28.15], [-7.81, 1.36, 26.85], [-9.75, 4.46, 26.91], [-7.81, 4.27, 27.07], [-9.76, 0.04, 25.77], [-13.55, 0.26, 44.5], [-11.65, 1.51, 43.39], [-13.55, 4.61, 43.53], [-11.65, 4.04, 43.66], [-13.55, 2.59, 42.1], [-13.55, 5.49, 41.95], [-11.65, 4.29, 40.64], [-13.55, 1.4, 40.66], [-11.65, 1.22, 40.67], [-13.55, 5.61, 39.28], [-13.55, 2.72, 39.28], [-11.65, 1.28, 37.91], [-13.55, 4.17, 37.91], [-11.65, 4.17, 37.91], [-13.55, 2.72, 36.53], [-13.55, 5.61, 36.53], [-11.65, 4.17, 35.16], [-13.55, 1.28, 35.16], [-11.65, 1.28, 35.16], [-13.55, 5.61, 33.78], [-13.55, 2.72, 33.78], [-11.65, 1.28, 32.41], [-13.55, 4.17, 32.41], [-11.65, 4.17, 32.41], [-13.56, 2.7, 31.02], [-13.52, 5.53, 31.07], [-11.68, 4.25, 29.66], [-13.55, 1.37, 29.62], [-11.65, 1.23, 29.71], [-13.51, 5.51, 28.32], [-13.57, 2.54, 28.2], [-11.7, 1.44, 26.77], [-13.58, 4.46, 26.82], [-11.64, 4.03, 26.87], [-13.73, 5.77, 25.64]], "relaxed_positions_A": [[-6.67, 0.22, 6.7], [-9.07, 0.81, 7.77], [-8.25, 3.91, 7.71], [-9.99, 2.68, 8.49], [-7.51, 5.6, 8.36], [-6.79, 1.51, 9.0], [-5.95, 4.61, 8.94], [-8.35, 5.18, 10.1], [-9.25, 2.33, 10.52], [-6.61, 2.97, 11.56], [-5.78, 0.3, 11.6], [-7.6, 4.89, 12.22], [-10.14, 2.0, 12.22], [-9.43, 3.7, 12.84], [-8.57, 1.04, 12.88], [-5.92, 1.67, 13.94], [-6.75, 4.55, 14.29], [-9.17, 5.18, 15.35], [-8.31, 2.52, 15.39], [-10.14, 1.33, 16.01], [-7.6, 4.22, 16.01], [-6.89, 0.15, 16.63], [-6.04, 3.27, 16.67], [-8.46, 3.89, 17.72], [-9.28, 1.0, 18.07], [-6.63, 1.62, 19.13], [-5.78, 4.74, 19.17], [-7.59, 3.56, 19.81], [-10.14, 0.66, 19.78], [-9.39, 2.35, 20.36], [-8.55, 5.5, 20.41], [-5.92, 0.4, 21.51], [-6.77, 3.45, 22.03], [-9.39, 3.85, 22.54], [-8.28, 1.36, 22.98], [-10.02, 0.03, 23.56], [-7.92, 3.16, 23.57], [-7.58, 5.0, 24.03], [-6.45, 2.48, 24.68], [-9.12, 2.89, 25.1], [-1.6, 0.22, 6.7], [-4.0, 0.81, 7.77], [-3.18, 3.91, 7.71], [-4.93, 2.68, 8.49], [-2.44, 5.6, 8.36], [-1.72, 1.51, 9.0], [-0.89, 4.61, 8.94], [-3.29, 5.18, 10.1], [-4.18, 2.33, 10.52], [-1.55, 2.97, 11.56], [-0.71, 0.3, 11.6], [-2.53, 4.89, 12.22], [-5.07, 2.0, 12.22], [-4.36, 3.7, 12.84], [-3.5, 1.04, 12.88], [-0.86, 1.67, 13.94], [-1.68, 4.55, 14.29], [-4.1, 5.18, 15.35], [-3.24, 2.52, 15.39], [-5.07, 1.33, 16.01], [-2.53, 4.22, 16.01], [-1.83, 0.15, 16.63], [-0.97, 3.27, 16.67], [-3.39, 3.89, 17.72], [-4.21, 1.0, 18.07], [-1.56, 1.62, 19.13], [-0.71, 4.74, 19.17], [-2.53, 3.57, 19.75], [-5.08, 0.68, 19.78], [-4.46, 2.42, 20.33], [-3.53, 5.49, 20.46], [-0.74, 0.25, 21.53], [-2.25, 2.58, 21.7], [-4.12, 3.68, 23.36], [-3.5, 1.09, 23.69], [-5.34, 5.6, 23.63], [-2.44, 2.72, 23.6], [-1.52, 4.38, 23.45], [-0.72, 1.89, 23.91], [-2.42, 2.83, 25.54], [-11.74, 0.22, 6.7], [-14.14, 0.81, 7.77], [-13.32, 3.91, 7.71], [-15.06, 2.68, 8.49], [-12.58, 5.6, 8.36], [-11.85, 1.51, 9.0], [-11.02, 4.61, 8.94], [-13.42, 5.18, 10.1], [-14.32, 2.33, 10.52], [-11.68, 2.97, 11.56], [-10.84, 0.3, 11.6], [-12.67, 4.89, 12.22], [-15.2, 2.0, 12.22], [-14.49, 3.7, 12.84], [-13.64, 1.04, 12.88], [-10.99, 1.67, 13.94], [-11.81, 4.55, 14.29], [-14.23, 5.18, 15.35], [-13.38, 2.52, 15.39], [-15.2, 1.33, 16.01], [-12.67, 4.22, 16.01], [-11.96, 0.15, 16.63], [-11.1, 3.27, 16.67], [-13.52, 3.89, 17.72], [-14.35, 1.0, 18.07], [-11.7, 1.62, 19.13], [-10.84, 4.74, 19.17], [-12.69, 3.55, 19.78], [-15.2, 0.66, 19.79], [-14.51, 2.37, 20.39], [-13.6, 5.51, 20.38], [-10.96, 0.31, 21.49], [-11.77, 2.96, 21.75], [-14.06, 3.92, 22.61], [-13.43, 1.22, 22.86], [-14.96, 5.65, 23.75], [-12.67, 2.88, 23.45], [-11.86, 4.57, 23.94], [-11.29, 1.8, 24.29], [-13.58, 2.85, 25.21], [-2.11, 0.35, 44.53], [-0.21, 1.6, 43.41], [-2.11, 4.7, 43.55], [-0.21, 4.14, 43.69], [-2.11, 2.68, 42.12], [-2.11, 5.58, 41.98], [-0.21, 4.38, 40.67], [-2.11, 1.5, 40.69], [-0.21, 1.32, 40.69], [-2.11, 5.71, 39.31], [-2.11, 2.82, 39.31], [-0.21, 1.37, 37.93], [-2.11, 4.26, 37.93], [-0.21, 4.26, 37.93], [-2.11, 2.82, 36.56], [-2.11, 5.71, 36.56], [-0.21, 4.26, 35.18], [-2.11, 1.37, 35.18], [-0.21, 1.37, 35.18], [-2.11, 5.71, 33.81], [-2.11, 2.82, 33.81], [-0.21, 1.37, 32.43], [-2.11, 4.26, 32.43], [-0.21, 4.26, 32.43], [-2.09, 2.79, 31.05], [-2.12, 5.66, 31.11], [-0.2, 4.32, 29.7], [-2.1, 1.43, 29.7], [-0.19, 1.24, 29.7], [-2.12, 5.55, 28.44], [-2.09, 2.6, 28.28], [-0.24, 1.51, 26.94], [-2.1, 4.5, 26.93], [-0.21, 4.02, 26.94], [-2.0, 0.05, 25.82], [-5.91, 0.35, 44.53], [-4.01, 1.6, 43.41], [-5.91, 4.7, 43.55], [-4.01, 4.14, 43.69], [-5.91, 2.68, 42.12], [-5.91, 5.58, 41.98], [-4.01, 4.38, 40.67], [-5.91, 1.5, 40.69], [-4.01, 1.32, 40.69], [-5.91, 5.71, 39.31], [-5.91, 2.82, 39.31], [-4.01, 1.37, 37.93], [-5.91, 4.26, 37.93], [-4.01, 4.26, 37.93], [-5.91, 2.82, 36.56], [-5.91, 5.71, 36.56], [-4.01, 4.26, 35.18], [-5.91, 1.37, 35.18], [-4.01, 1.37, 35.18], [-5.91, 5.71, 33.81], [-5.91, 2.82, 33.81], [-4.01, 1.37, 32.43], [-5.91, 4.26, 32.43], [-4.01, 4.26, 32.43], [-5.94, 2.82, 31.0], [-5.92, 5.69, 31.11], [-3.97, 4.31, 29.73], [-5.92, 1.45, 29.68], [-4.02, 1.3, 29.71], [-5.88, 5.55, 28.46], [-5.92, 2.57, 28.17], [-3.96, 1.42, 26.99], [-5.88, 4.48, 27.04], [-4.02, 4.08, 27.03], [-5.74, 0.02, 25.8], [-9.71, 0.35, 44.53], [-7.81, 1.6, 43.41], [-9.71, 4.7, 43.55], [-7.81, 4.14, 43.69], [-9.71, 2.68, 42.12], [-9.71, 5.58, 41.98], [-7.81, 4.38, 40.67], [-9.71, 1.5, 40.69], [-7.81, 1.32, 40.69], [-9.71, 5.71, 39.31], [-9.71, 2.82, 39.31], [-7.81, 1.37, 37.93], [-9.71, 4.26, 37.93], [-7.81, 4.26, 37.93], [-9.71, 2.82, 36.56], [-9.71, 5.71, 36.56], [-7.81, 4.26, 35.18], [-9.71, 1.37, 35.18], [-7.81, 1.37, 35.18], [-9.71, 5.71, 33.81], [-9.71, 2.82, 33.81], [-7.81, 1.37, 32.43], [-9.71, 4.26, 32.43], [-7.81, 4.26, 32.43], [-9.71, 2.81, 30.98], [-9.71, 5.67, 31.09], [-7.83, 4.35, 29.73], [-9.72, 1.44, 29.65], [-7.82, 1.25, 29.65], [-9.76, 5.5, 28.41], [-9.72, 2.55, 28.12], [-7.79, 1.42, 26.86], [-9.71, 4.45, 26.94], [-7.77, 4.16, 27.0], [-9.71, 0.04, 25.77], [-13.51, 0.35, 44.53], [-11.61, 1.6, 43.41], [-13.51, 4.7, 43.55], [-11.61, 4.14, 43.69], [-13.51, 2.68, 42.12], [-13.51, 5.58, 41.98], [-11.61, 4.38, 40.67], [-13.51, 1.5, 40.69], [-11.61, 1.32, 40.69], [-13.51, 5.71, 39.31], [-13.51, 2.82, 39.31], [-11.61, 1.37, 37.93], [-13.51, 4.26, 37.93], [-11.61, 4.26, 37.93], [-13.51, 2.82, 36.56], [-13.51, 5.71, 36.56], [-11.61, 4.26, 35.18], [-13.51, 1.37, 35.18], [-11.61, 1.37, 35.18], [-13.51, 5.71, 33.81], [-13.51, 2.82, 33.81], [-11.61, 1.37, 32.43], [-13.51, 4.26, 32.43], [-11.61, 4.26, 32.43], [-13.51, 2.78, 31.02], [-13.5, 5.63, 31.07], [-11.64, 4.32, 29.7], [-13.51, 1.44, 29.67], [-11.61, 1.26, 29.69], [-13.49, 5.55, 28.33], [-13.5, 2.6, 28.21], [-11.66, 1.44, 26.84], [-13.54, 4.47, 26.87], [-11.61, 4.06, 26.84], [-13.73, 5.79, 25.68]], "largest_force_eV_per_A": 0.049}, "notes_on_the_results": {"warnings": ["SrTiO₃'s bare levels, and so the dipole, are those of its partly filled plane, and may be far from a real surface's. So may the line-up, where the crystals hardly bond.", "Alone, the slab of CaPtF₆ has rearranged, moving an atom of F by 1.4 Å. Its bare levels are that slab's, and the work is measured against it."]}, "run_times": ["structure search with the learned potential PET-MAD and D3 (260 atoms): 944 s on 16 vCPUs (AMD EPYC).", "r²SCAN+rVV10 potentials and edges of a bulk crystal in our DFT code, 2 runs (5 to 8 atoms): 4 to 10 s each on 16 vCPUs (AMD EPYC, Intel Xeon).", "HSE06 band edges of a bulk crystal in our DFT code, 2 runs (5 to 8 atoms): 5 to 7 s each on 16 vCPUs (AMD EPYC, Intel Xeon).", "r²SCAN+rVV10 relaxation of a slab in our DFT code, 4 runs (120 to 260 atoms): 170 to 3,722 s each on 16 vCPUs (AMD EPYC).", "r²SCAN+rVV10 single point of a slab in our DFT code, 3 runs (120 to 260 atoms): 88 to 463 s each on 16 vCPUs (AMD EPYC)."]}